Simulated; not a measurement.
{"formula": "CaGeO2(OH)2", "space_group": "Cc", "property": "Bader charges", "method": {"name": "r²SCAN, with Bader's analysis of the density", "program": "our DFT code", "known_error": "In our tests on over 100 crystals, our DFT code's and VASP's mean charges of an element differed by 0.01 e in the median, and by about 0.3 e at most, in perchlorates, where our DFT code's match a calculation with all the electrons."}, "notes": ["A Bader charge is not an oxidation state: in a salt it's usually smaller, and in an alloy it also counts how the atoms share the space.", "Our own script averages the atoms' charges, and gives any maximum of the density on a bond between two like atoms of a non-metal or metalloid to those atoms.", "The remaining notes are on the crystal's structure and ground state.", "The gap in r²SCAN is typically 20 to 30% too narrow, by our tests."], "values": {"mean_charges_e": {"Ca": 1.66, "Ge": 2.43, "O": -1.34, "H": 0.63}, "mean_basin_volumes_Å3": {"Ca": 11.9, "Ge": 7.9, "O": 15.3, "H": 1.4}}, "structure": {"cell": {"a": 6.516, "b": 10.146, "c": 5.971, "beta": 122.04}, "sites": [["Ca", "4a", 0, 0.11, 0], ["Ge", "4a", 0.0027, 0.3806, 0.5082], ["O", "4a", 0.0985, 0.2437, 0.3949], ["O", "4a", 0.2152, 0.0698, 0.7662], ["O", "4a", 0.2273, 0.4982, 0.6141], ["O", "4a", 0.4782, 0.1809, 0.2753], ["H", "4a", 0.0761, 0.3855, 0.922], ["H", "4a", 0.1465, 0.1726, 0.5335]], "relaxed_in": "r²SCAN", "starting_structure": "a guess, made by putting other elements into another crystal's structure, and relaxing or resizing it with learned potentials"}, "ground_state": {"method": "r²SCAN", "program": "our DFT code", "energy_above_hull_meV_per_atom": 0, "magnetic_order": "none"}, "run_times": {"this_property": ["Our DFT code, r²SCAN single point with Bader charges (16 atoms, 252 k-points): 8 s on 16 vCPUs (AMD EPYC)."]}}